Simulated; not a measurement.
{"formula": "Sr8CoMn2N8", "space_group": "C2/m", "property": "magnetic ground state among collinear orders", "method": {"name": "r²SCAN", "program": "dft", "known_error": "On metals of V to Ni other than oxides and halides in our tests, it told rightly whether a magnet has a net moment or is an antiferromagnet in 82 of 96, made strong magnets' net moments 14% too large on average, and gave moments to 13 of 22 that have no magnetic order. Its competing phases and elements may have used any of our builds. Put on one zero, their energies agreed within 0.13 meV per atom in nine of ten, but about one magnetic run in fifty ended in another state."}, "notes": ["The moments are spins alone, and a site's is that within a sphere whose radius is about 0.4 of its atom's shortest bond.", "A label such as N1 counts that element's sites, in the structure's order.", "The polarisation is averaged over about 0.1 eV.", "r²SCAN can give a metal moments that are too large, or that the real one lacks, and can choose the wrong order."], "caution": "Some of these results are doubtful; see the notes after them.", "structure": {"cell": {"a": 18.62, "b": 5.307, "c": 7.473, "beta": 105.44}, "sites": [["Sr", "4i", 0.0969, 0, 0.4656], ["Sr", "4i", 0.1649, 0, 0.97], ["Sr", "4i", 0.2993, 0, 0.6925], ["Sr", "4i", 0.4735, 0, 0.2408], ["Co", "2a", 0, 0, 0], ["Mn", "4i", 0.3128, 0, 0.2918], ["N", "4i", 0.0238, 0, 0.7842], ["N", "4i", 0.2246, 0, 0.3297], ["N", "4i", 0.3238, 0, 0.0724], ["N", "4i", 0.3925, 0, 0.4854]], "relaxed_in": "r²SCAN", "starting_structure": "a guess, made by putting other elements into another crystal's structure, and relaxing or resizing it with learned potentials"}, "values": {"magnetic_order": "ferrimagnetic", "kind_of_order_is_decided_in_this_method": false, "net_moment_μB_per_formula_unit": 1.0, "magnetisation_T": 0.033, "site_moments_μB": {"Co": -1.63, "Mn": 1.22, "N1": -0.18, "N3": -0.06}, "spin_polarisation_at_fermi_level_percent": 100, "whole_band_gap_of_the_insulating_spin_eV": 0.84, "list_of_orders": [{"order": "the ground state's order (spins opposed in none of the Mn–Mn pairs at 5.11 Å, all of the Co–Mn pairs at 5.29 Å and all at 5.65 Å)", "energy_meV_per_magnetic_atom": -5.5}, {"order": "spins opposed in half of the Mn–Mn pairs at 5.11 Å, all of the Co–Mn pairs at 5.29 Å and all at 5.65 Å", "energy_meV_per_magnetic_atom": -5.0}, {"order": "spins opposed in half of the Mn–Mn pairs at 5.11 Å, all of the Co–Mn pairs at 5.29 Å and none at 5.65 Å", "energy_meV_per_magnetic_atom": -4.4}, {"order": "spins opposed in all of the Mn–Mn pairs at 5.11 Å, all of the Co–Mn pairs at 5.29 Å and none at 5.65 Å", "energy_meV_per_magnetic_atom": -3.5}, {"order": "parallel spins", "energy_meV_per_magnetic_atom": 0}]}, "ground_state": {"method": "r²SCAN", "program": "dft", "energy_above_hull_meV_per_atom": 0}, "notes_on_the_results": {"notes": ["By their coarse meshes of k-points, the list's energies can be several meV off.", "The magnetic order is undecided, since the lowest states are too close to rank with confidence. One of them has opposed spins and no net moment, and the values are for another. Spins are parallel out to 5.11 Å, and opposed in all of the Co–Mn pairs at 5.29 Å and in none of the Co–Co pairs at 5.31 Å.", "This is the lowest state found from 21 collinear starts. The list's distances and energies, per Co or Mn atom, are from rougher runs with fewer k-points, on the structure relaxed from parallel spins. With the two compared states relaxed and with the full k-points, this state lies 5.7 meV per Co or Mn atom below parallel spins. The list leaves out further states, from −2.4 up.", "It is a half-metal, with its gap in the minority spin.", "Without a U, r²SCAN may turn an insulating nitride with moments into a metal: in our tests HSE06 opened a gap of over 0.3 eV in 12 of 40 such metals."]}}